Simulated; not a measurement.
{"property": "how strain changes a point defect's energies", "host": "rock-salt MgO", "formula": "MgO", "defect": "Ti on a site of Mg paired with a vacancy of O", "symbol": "Ti_Mg–v_O", "method": "Plane-wave PAW DFT, in a supercell of 160 sites with one k-point away from Γ, Gaussian smearing of 0.01 eV and no symmetry, at 0 K and without vibrations, dispersion or spin–orbit coupling. Each charge starts from its own lowest site, structure and spin, which a search of many sites, rebonded shapes and random moves had found in r²SCAN and HSE06, without strain and with an older build. HSE06 relaxed the atoms to 0.005 eV/Å without strain, and to 0.01 at each strain of the series. DD-r²SCAN and r²SCAN each moved the atoms again, without strain. Each method has its own lattice and elastic constants, and its cutoff's middle is 510 eV in HSE06, 570 eV in DD-r²SCAN and 570 eV in r²SCAN. DD-r²SCAN is a dielectric-dependent global hybrid on r²SCAN, whose 33.3% of exact exchange is the inverse of r²SCAN's optical permittivity. G₀W₀ gives only the slope of the host's gap, on r²SCAN's orbitals and lattice and among 6×6×6 k-points. Each relaxed cell was searched for lower electronic states, with an open shell's net spin held. A strained one starts from the unstrained structure and magnetic order, so another form may come lower under strain. Dipoles come from the stress less the perfect supercell's, averaged over the defect's own symmetry. Charged formation energies have Kumagai and Oba's correction, with r²SCAN's static permittivity and its slope in the strain. Their dipoles take the band edge's own slope, in place of the program's estimated offset.", "known_error": "Against measurements, and as a share of their mean size, HSE06 missed the volumes of 12 dopants in Si, Ge, GaAs and diamond by 20% on average, the pressure shifts of 16 levels in Si, Ge, GaAs and InP by 19%, and the traceless dipoles of 6 defects in Si and diamond by 26%, with every clear sign right. Most of those levels' shifts are largely the band's own. No other host was checked, and so no oxide or nitride.", "definitions": "Strain and stress are positive in tension. The conventional cell's a lies along x and its b in the plane of x and y, and tensors are listed as xx, yy, zz, yz, xz and xy. The elastic dipole is minus the formation energy's slope in the strain, with the atoms' chemical potentials fixed. The relaxation volume is that energy's slope in the pressure, where 1 Å³ is 6.24 meV/GPa. It's the crystal's change of volume at a fixed number of sites. An atom's listed neighbours are only its nearest, and may leave out bonds that are over about a tenth longer. So these volumes and the series leave out the new site that a vacancy's atom may take elsewhere, which its formation volume and enthalpy would include. A charged defect's values depend on where its electrons go, and have the Fermi level tied to the valence band's top unless they name the conduction band. Where a strain splits either edge, dipoles and slopes take its mean, while the series takes the highest valence state and the lowest conduction one. Under biaxial strain the crystal is a film on the named plane with a free face, and under uniaxial stress a bar along the named direction with free sides, both by linear elasticity. Planes or directions that are alike in HSE06 are listed apart where another method tells them apart. They may be alike only by chance. Otherwise that method's state has less symmetry, or a slight distortion was averaged away in HSE06, and then which of them is singled out is arbitrary. Slopes are for the printed orientation under each equivalent plane or direction. The series takes at each sign the one that lowers the energy most, as if the defect could turn. Each charge is oriented and turned by itself, so the difference of two charges' printed slopes needn't be a level's.", "notes": ["By the search it can also take the charge +2, +3 and +4, at which it wasn't strained.", "All the methods share a supercell and k-point that needn't have the host's symmetry. Where an unpaired electron has nearly equal orbitals to choose from, that can pick one or turn the dipole."], "host_crystal": {"space_group": "Fm-3m", "a_b_c_Å": {"HSE06": [4.202, 4.202, 4.202], "DD-r²SCAN": [4.166, 4.166, 4.166], "r²SCAN": [4.204, 4.204, 4.204]}, "volume_per_atom_Å3": {"HSE06": 9.27, "DD-r²SCAN": 9.04, "r²SCAN": 9.29}, "bulk_modulus_GPa": {"HSE06": 167, "DD-r²SCAN": 181, "r²SCAN": 167}, "elastic_constants_in_HSE06_GPa": {"C11": 306, "C12": 97, "C44": 155}, "band_gap_eV": {"HSE06": 6.55, "DD-r²SCAN": 8.94, "r²SCAN": 5.69}, "gap_under_pressure_meV_per_GPa": {"HSE06": 64.5, "DD-r²SCAN": 64.7, "r²SCAN": 61.2, "G₀W₀": 73.0}, "dipole_to_add_per_unit_charge_for_the_conduction_band_in_HSE06_eV": [10.8, 10.8, 10.8, 0.0, 0.0, 0.0]}, "states": [{"charge": 1, "net_spin_μB": 1, "structure_in_HSE06": {"point_group_within_0.04_Å": "mm2", "in_words": "One Ti has 5 O at 2.00 to 2.13 Å, and lies on a site of Mg, which in the perfect crystal has 6 neighbours at a mean 2.10 Å. A site of O, which in the perfect crystal has 6 neighbours at a mean 2.10 Å, is empty, with 1 Ti at 2.07 Å and 5 Mg at 2.13 to 2.15 Å from its middle. The largest moments, in μB, are 0.87 on Ti.", "nearest_atoms_Å": ["Ti 0.00 -1.03 0.00", "O -2.00 -1.06 0.00", "O 2.00 -1.06 0.00", "O 0.00 -1.08 -2.10", "O 0.00 -1.08 2.10", "Mg -2.13 1.07 0.00", "Mg 2.13 1.07 0.00", "O 0.00 -3.17 0.00", "Mg 0.00 1.05 2.14", "Mg 0.00 1.05 -2.14", "Mg 0.00 3.19 0.00"]}, "Bader_charges_and_volumes_in_HSE06": "Ti +0.72 e and 18.0 Å³; the perfect host's Mg +1.74 e and 4.5 Å³; the perfect host's O -1.74 e and 14.1 Å³", "elastic_dipole_eV": {"HSE06": [1.9, 4.2, 4.3, 0.0, 0.0, 0.0], "DD-r²SCAN": [2.4, 4.5, 4.9, 0.0, 0.0, 0.0], "r²SCAN": [2.0, 4.4, 4.6, 0.0, 0.0, 0.0]}, "relaxation_volume_Å3": {"HSE06": 3.3, "DD-r²SCAN": 3.5, "r²SCAN": 3.5}, "relaxation_volume_with_the_Fermi_level_at_the_conduction_band_Å3": {"HSE06": 13.7, "DD-r²SCAN": 13.9, "r²SCAN": 13.3}, "slopes_of_the_formation_energy": {"meV_per_%_of_biaxial_strain": {"(0 0 1)": {"HSE06": -34, "DD-r²SCAN": -40, "r²SCAN": -36}, "(0 1 0)": {"HSE06": -35, "DD-r²SCAN": -46, "r²SCAN": -39}, "(1 0 0)": {"HSE06": -72, "DD-r²SCAN": -80, "r²SCAN": -77}}, "meV_per_%_of_strain_under_uniaxial_stress": {"[1 1 0], [1 -1 0], [1 0 -1], [1 0 1]": {"HSE06": -17, "DD-r²SCAN": -20, "r²SCAN": -18}, "[0 1 1], [0 1 -1]": {"HSE06": -35, "DD-r²SCAN": -37, "r²SCAN": -37}}}}, {"charge": 0, "net_spin_μB": 2, "structure_in_HSE06": {"point_group_within_0.04_Å": "4mm", "in_words": "One Ti has 5 O at 2.14 to 2.27 Å and 12 Mg at 2.89 to 3.07 Å, and lies on a site of Mg, which in the perfect crystal has 6 neighbours at a mean 2.10 Å. A site of O, which in the perfect crystal has 6 neighbours at a mean 2.10 Å, is empty, with 1 Ti at 1.97 Å and 5 Mg at 2.11 to 2.12 Å from its middle. The largest moments, in μB, are 1.57 on Ti.", "nearest_atoms_Å": ["Ti 0.00 -0.98 0.00", "Mg 0.00 3.09 0.00", "Mg -2.12 0.99 0.00", "Mg 0.00 0.99 2.12", "Mg 2.12 0.99 0.00", "Mg 0.00 0.99 -2.12", "O 0.00 -1.13 -2.13", "O 0.00 -1.13 2.13", "O 2.13 -1.13 0.00", "O -2.13 -1.13 0.00", "O 0.00 -3.25 0.00", "Mg -2.12 -1.12 2.12", "Mg 2.12 -1.12 -2.12", "Mg -2.12 -1.12 -2.12", "Mg 2.12 -1.12 2.12", "Mg -2.09 -3.22 0.00", "Mg 0.00 -3.22 -2.09", "Mg 2.09 -3.22 0.00", "Mg 0.00 -3.22 2.09"]}, "elastic_dipole_eV": {"HSE06": [5.1, 3.6, 5.1, 0.0, 0.0, 0.0], "DD-r²SCAN": [5.9, 4.1, 5.9, 0.0, 0.0, 0.0], "r²SCAN": [5.1, 3.5, 5.1, 0.0, 0.0, 0.0]}, "relaxation_volume_Å3": {"HSE06": 4.4, "DD-r²SCAN": 4.7, "r²SCAN": 4.4}, "slopes_of_the_formation_energy": {"meV_per_%_of_biaxial_strain": {"(0 0 1), (1 0 0)": {"HSE06": -55, "DD-r²SCAN": -64, "r²SCAN": -55}, "(0 1 0)": {"HSE06": -78, "DD-r²SCAN": -94, "r²SCAN": -80}}, "meV_per_%_of_strain_under_uniaxial_stress": {"[1 1 0], [1 -1 0], [0 1 1], [0 1 -1]": {"HSE06": -26, "DD-r²SCAN": -30, "r²SCAN": -26}, "[1 0 -1], [1 0 1]": {"HSE06": -37, "DD-r²SCAN": -44, "r²SCAN": -38}}}}, {"charge": -1, "net_spin_μB": 3, "structure_in_HSE06": {"point_group_within_0.04_Å": "4mm", "in_words": "One Ti has 5 O at 2.24 to 2.36 Å, 4 Mg at 2.80 Å, 4 Mg at 2.96 to 2.97 Å and 4 Mg at 3.12 Å, and lies 0.24 Å from a site of Mg, which in the perfect crystal has 6 neighbours at a mean 2.10 Å. A site of O, which in the perfect crystal has 6 neighbours at a mean 2.10 Å, is empty, with 1 Ti at 1.86 Å and 5 Mg at 2.06 to 2.11 Å from its middle. The largest moments, in μB, are 2.09 on Ti, 0.10 on Mg, 0.10 on Mg and 0.10 on Mg.", "nearest_atoms_Å": ["Ti 0.00 -0.93 0.00", "Mg 0.00 2.99 0.00", "Mg 0.00 0.91 -2.11", "Mg 2.11 0.91 0.00", "Mg -2.11 0.91 0.00", "Mg 0.00 0.91 2.11", "O 0.00 -1.20 -2.22", "O 2.22 -1.20 0.00", "O -2.22 -1.20 0.00", "O 0.00 -1.20 2.22", "O 0.00 -3.29 0.00", "Mg 2.09 -1.16 -2.09", "Mg -2.09 -1.16 2.09", "Mg -2.09 -1.16 -2.09", "Mg 2.09 -1.16 2.09", "Mg 2.09 -3.25 0.00", "Mg 0.00 -3.25 -2.09", "Mg -2.09 -3.25 0.00", "Mg 0.00 -3.25 2.09"]}, "elastic_dipole_eV": {"HSE06": [10.4, 5.0, 10.4, 0.0, 0.0, 0.0], "DD-r²SCAN": [11.3, 5.3, 11.3, 0.0, 0.0, 0.0], "r²SCAN": [10.4, 4.9, 10.4, 0.0, 0.0, 0.0]}, "relaxation_volume_Å3": {"HSE06": 8.3, "DD-r²SCAN": 8.3, "r²SCAN": 8.2}, "relaxation_volume_with_the_Fermi_level_at_the_conduction_band_Å3": {"HSE06": -2.1, "DD-r²SCAN": -2.1, "r²SCAN": -1.6}, "slopes_of_the_formation_energy": {"meV_per_%_of_biaxial_strain": {"(0 0 1), (1 0 0)": {"HSE06": -88, "DD-r²SCAN": -98, "r²SCAN": -89}, "(0 1 0)": {"HSE06": -176, "DD-r²SCAN": -195, "r²SCAN": -178}}, "meV_per_%_of_strain_under_uniaxial_stress": {"[1 1 0], [1 -1 0], [0 1 1], [0 1 -1]": {"HSE06": -42, "DD-r²SCAN": -46, "r²SCAN": -42}, "[1 0 -1], [1 0 1]": {"HSE06": -84, "DD-r²SCAN": -91, "r²SCAN": -85}}}}], "levels": [{"transition": "(+1/0)", "above_the_valence_band_eV": {"HSE06": 4.61, "DD-r²SCAN": 5.64, "r²SCAN": 3.84}, "growth_of_its_distance_from_the_valence_band_meV_per_GPa": {"HSE06": 7, "DD-r²SCAN": 7, "r²SCAN": 5}, "growth_of_its_distance_from_the_conduction_band_meV_per_GPa": {"HSE06": 58, "DD-r²SCAN": 57, "r²SCAN": 56}}, {"transition": "(0/-1)", "above_the_valence_band_eV": {"HSE06": 6.28, "DD-r²SCAN": 7.56, "r²SCAN": 5.4}, "growth_of_its_distance_from_the_valence_band_meV_per_GPa": {"HSE06": 24, "DD-r²SCAN": 22, "r²SCAN": 24}, "growth_of_its_distance_from_the_conduction_band_meV_per_GPa": {"HSE06": 40, "DD-r²SCAN": 42, "r²SCAN": 37}}], "agreement_of_the_methods": "Each of the defect's volumes and slopes has 3 methods. Of the 22 that aren't close to zero, they agree on every sign, and their range is a median 10% of the largest size. They agree on the order of the charges' volumes.", "series_in_HSE06": {"hydrostatic_pressure": {"volume_change_%": [-1.5, 0.0, 1.5], "pressure_GPa": [2.59, 0.0, -2.42], "band_gap_eV": [6.718, 6.554, 6.395], "charge_+1": {"change_in_formation_energy_meV": [51, 0, -52], "the_same_at_the_conduction_band_meV": [215, 0, -212], "mean_distance_from_Ti_to_its_5_nearest_O_Å": [2.061, 2.068, 2.075], "mean_distance_from_an_empty_site_of_O_to_its_neighbours_Å": [2.113, 2.127, 2.141]}, "charge_0": {"change_in_formation_energy_meV": [68, 0, -70], "mean_distance_from_Ti_to_its_5_nearest_O_Å": [2.156, 2.166, 2.176], "mean_distance_from_an_empty_site_of_O_to_its_neighbours_Å": [2.079, 2.093, 2.107]}, "charge_-1": {"change_in_formation_energy_meV": [128, 0, -129], "mean_distance_from_Ti_to_its_5_nearest_O_Å": [2.248, 2.261, 2.273], "mean_distance_from_an_empty_site_of_O_to_its_neighbours_Å": [2.048, 2.061, 2.075]}, "(+1/0)_above_the_valence_band_eV": [4.627, 4.611, 4.593], "(0/-1)_above_the_valence_band_eV": [6.343, 6.283, 6.223]}, "biaxial_strain_on_(0 0 1)_unless_another_is_named": {"strain_%": [-2.0, -1.0, 0.0, 1.0, 2.0], "stress_GPa": [-7.76, -3.63, 0.0, 3.2, 6.02], "volume_change_per_unit_strain": 1.36, "band_gap_eV": [6.792, 6.671, 6.554, 6.392, 6.232], "rise_of_the_valence_top_beyond_its_mean_slope_meV": [51, 29, 0, 15, 28], "charge_+1": {"plane": ["(0 0 1)", "(0 0 1)", null, "(1 0 0)", "(1 0 0)"], "change_in_formation_energy_meV": [111, 61, 0, -59, -123], "the_same_at_the_conduction_band_meV": [348, 177, 0, -221, -446], "mean_distance_from_Ti_to_its_5_nearest_O_Å": [2.059, 2.064, 2.068, 2.075, 2.082], "mean_distance_from_an_empty_site_of_O_to_its_neighbours_Å": [2.102, 2.114, 2.127, 2.14, 2.152]}, "charge_0": {"plane": ["(0 0 1)", "(0 0 1)", null, "(0 1 0)", "(0 1 0)"], "change_in_formation_energy_meV": [103, 53, 0, -78, -157], "mean_distance_from_Ti_to_its_5_nearest_O_Å": [2.151, 2.158, 2.166, 2.178, 2.189], "mean_distance_from_an_empty_site_of_O_to_its_neighbours_Å": [2.067, 2.08, 2.093, 2.105, 2.118]}, "charge_-1": {"plane": ["(0 0 1)", "(0 0 1)", null, "(0 1 0)", "(0 1 0)"], "change_in_formation_energy_meV": [113, 57, 0, -192, -386], "mean_distance_from_Ti_to_its_5_nearest_O_Å": [2.242, 2.251, 2.261, 2.275, 2.29], "mean_distance_from_an_empty_site_of_O_to_its_neighbours_Å": [2.038, 2.05, 2.061, 2.074, 2.087]}, "(+1/0)_above_the_valence_band_eV": [4.603, 4.603, 4.611, 4.591, 4.577], "(0/-1)_above_the_valence_band_eV": [6.293, 6.287, 6.283, 6.17, 6.054]}, "uniaxial_stress_along_[1 1 0]_unless_another_is_named": {"strain_%": [-1.0, 0.0, 1.0], "stress_GPa": [-3.36, 0.0, 3.15], "volume_change_per_unit_strain": 0.65, "band_gap_eV": [6.59, 6.554, 6.438], "rise_of_the_valence_top_beyond_its_mean_slope_meV": [33, 0, 45], "charge_+1": {"direction": ["[1 1 0]", null, "[0 1 1]"], "change_in_formation_energy_meV": [48, 0, 10], "the_same_at_the_conduction_band_meV": [83, 0, -106], "mean_distance_from_Ti_to_its_5_nearest_O_Å": [2.066, 2.068, 2.072], "mean_distance_from_an_empty_site_of_O_to_its_neighbours_Å": [2.121, 2.127, 2.133]}, "charge_0": {"direction": ["[1 1 0]", null, "[1 0 -1]"], "change_in_formation_energy_meV": [25, 0, -38], "mean_distance_from_Ti_to_its_5_nearest_O_Å": [2.162, 2.166, 2.172], "mean_distance_from_an_empty_site_of_O_to_its_neighbours_Å": [2.087, 2.093, 2.099]}, "charge_-1": {"direction": ["[1 1 0]", null, "[1 0 -1]"], "change_in_formation_energy_meV": [8, 0, -131], "mean_distance_from_Ti_to_its_5_nearest_O_Å": [2.256, 2.261, 2.268], "mean_distance_from_an_empty_site_of_O_to_its_neighbours_Å": [2.056, 2.061, 2.068]}, "(+1/0)_above_the_valence_band_eV": [4.588, 4.611, 4.563], "(0/-1)_above_the_valence_band_eV": [6.266, 6.283, 6.189]}}, "run_times": ["HSE06 relaxation and search for lower states of the perfect supercell, in the DFT code (160 atoms): 27 s on one H100.", "HSE06 relaxation and search for lower states, in the DFT code, 3 runs (159 atoms): 27 to 38 s each on one H100.", "HSE06 relaxations and searches for lower states under strain of the perfect supercell, in the DFT code, 2 runs (160 atoms): 40 to 42 s each on one H100.", "HSE06 relaxations and searches for lower states under strain of the perfect supercell, in the DFT code, 5 runs (160 atoms): 38 to 85 s each on one H200.", "HSE06 relaxations and searches for lower states under strain, in the DFT code, 3 runs (159 atoms): 165 to 242 s each on one H100.", "DD-r²SCAN relaxation and search for lower states of the perfect supercell, in the DFT code (160 atoms): 33 s on one H200.", "DD-r²SCAN relaxation and search for lower states, in the DFT code, 3 runs (159 atoms): 43 to 59 s each on one H100.", "r²SCAN relaxation and search for lower states of the perfect supercell, in the DFT code (160 atoms): 104 s on 8 vCPUs (AMD EPYC).", "r²SCAN relaxation and search for lower states, in the DFT code, 3 runs (159 atoms): 232 to 626 s each on 8 vCPUs (AMD EPYC 9755, Intel Xeon)."]}